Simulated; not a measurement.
{"series": "Single impacts of Kr at 25 eV on Si(100)-(2×1), with one Cl on each dimer atom, along the normal", "what_changes": "the aim", "about": "These values are gathered from the members' own records, and the series may have further members that aren't given here. A pair of members is compared in the methods that have both. The methods disagree on it if two put it in opposite orders, each by more than any stated margin, and it's otherwise too close to tell if one is within that margin. Signs are counted likewise. A percentage is null where the mean size is within the margin. Agreement between methods doesn't show that they're right.", "quantities": [{"quantity": "the share of its energy that the projectile takes away, in %", "methods_and_checks": ["Each value is from one trajectory of a neutral atom into a slab at rest, by Born–Oppenheimer dynamics in VASP in the functional that is named. It hasn't been checked against measurements. The periodic cells are small, which can change what leaves and the damage. Such cells were tested against much larger ones with Ar, on a learned potential. Where either cell lost an atom off its top, both lost as many in about 70%. The counts of broken bonds differed by 28% of their mean. Bonds are judged by distance."], "members": [{"member": "a point 0.1 Å from the highest Si atom", "note": "In r²SCAN: The Kr is reflected, and keeps 1.15 eV (4.6% of its energy). Nothing else leaves within 629 fs. Once relaxed, atoms of the slab that have moved by over 1 Å: 1 Cl (it began 1.9 Å above the host's top). The furthest move is 8.95 Å. Bonds between its remaining atoms that are broken: 1 Si–Cl and 1 Si–Si. New ones: 2 Si–Cl (2.12 to 2.16 Å).", "r²SCAN": 4.6, "PBEsol": 4.5, "RPBE": 5.9}, {"member": "point 1 of an evenly scattered sequence", "note": "In r²SCAN: The Kr is reflected, and keeps 1.13 eV (4.5% of its energy). Nothing else leaves within 977 fs. No bond is left broken or new. Its own record lists a doubt.", "r²SCAN": 4.5}]}, {"quantity": "the projectile's greatest depth beneath the host's highest atom, in Å", "methods_and_checks": ["Each value is from one trajectory of a neutral atom into a slab at rest, by Born–Oppenheimer dynamics in VASP in the functional that is named. It hasn't been checked against measurements."], "members": [{"member": "a point 0.1 Å from the highest Si atom", "r²SCAN": -0.4, "PBEsol": -0.15, "RPBE": -0.37}, {"member": "point 1 of an evenly scattered sequence", "note": "Its own record lists a doubt.", "r²SCAN": 3.69}]}, {"quantity": "the greatest kinetic energy of any of the slab's atoms, in eV", "methods_and_checks": ["Each value is from one trajectory of a neutral atom into a slab at rest, by Born–Oppenheimer dynamics in VASP in the functional that is named. It hasn't been checked against measurements."], "members": [{"member": "a point 0.1 Å from the highest Si atom", "r²SCAN": 13.6, "PBEsol": 13.84, "RPBE": 13.39}, {"member": "point 1 of an evenly scattered sequence", "note": "Its own record lists a doubt.", "r²SCAN": 7.28}]}, {"quantity": "the potential energy at the step with the greatest force on the projectile, in eV", "methods_and_checks": ["Single points in VASP on structures from one r²SCAN trajectory for each member, counted from the slab at rest and the projectile far away. All the methods share those structures, and what an impact leaves is partly chance, so their agreement doesn't make a jump between members a trend. No such energy has been checked against a measurement."], "members": [{"member": "a point 0.1 Å from the highest Si atom", "r²SCAN": 7.79, "r²SCAN+rVV10": 7.66, "PBEsol": 7.2, "RPBE": 7.98}, {"member": "point 1 of an evenly scattered sequence", "note": "Its own record lists a doubt.", "r²SCAN": 11.9, "r²SCAN+rVV10": 11.64, "PBEsol": 10.81, "RPBE": 12.52}], "agreement": {"margin": 0.2, "all methods": {"on_each_member's_sign": {"agree": 2, "disagree": 0}, "on_each_pair's_order": {"agree": 1, "disagree": 0}}, "r²SCAN+rVV10 against r²SCAN": {"on_each_member's_sign": {"agree": 2, "disagree": 0}, "on_each_pair's_order": {"agree": 1, "disagree": 0}, "mean_difference": -0.195, "mean_absolute_difference_as_percent_of_the_mean_size": 2.0, "mean_absolute_difference_in_changes_between_members_as_percent_of_their_mean_size": 3.2}, "PBEsol against r²SCAN": {"on_each_member's_sign": {"agree": 2, "disagree": 0}, "on_each_pair's_order": {"agree": 1, "disagree": 0}, "mean_difference": -0.84, "mean_absolute_difference_as_percent_of_the_mean_size": 8.5, "mean_absolute_difference_in_changes_between_members_as_percent_of_their_mean_size": 12.2}, "RPBE against r²SCAN": {"on_each_member's_sign": {"agree": 2, "disagree": 0}, "on_each_pair's_order": {"agree": 1, "disagree": 0}, "mean_difference": 0.405, "mean_absolute_difference_as_percent_of_the_mean_size": 4.1, "mean_absolute_difference_in_changes_between_members_as_percent_of_their_mean_size": 10.5}}}]}